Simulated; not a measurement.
{"property": "how strain changes a point defect's energies", "host": "diamond", "formula": "C", "defect": "Al on a site of C paired with As on a site of C", "symbol": "Al_C–As_C", "method": "Plane-wave PAW DFT, in a supercell of 256 sites with one k-point away from Γ, Gaussian smearing of 0.01 eV and no symmetry, at 0 K and without vibrations, dispersion or spin–orbit coupling. Each charge starts from its own lowest site, structure and spin, which a search of many sites, rebonded shapes and random moves had found in r²SCAN and HSE06, without strain and with an older build. Other low shapes or spins were tried again here, and any that came lower was taken. HSE06 relaxed the atoms to 0.005 eV/Å without strain, and to 0.01 at each strain of the series. DD-r²SCAN and r²SCAN each moved the atoms again, without strain. Each method has its own lattice and elastic constants, and its cutoff's middle is 390 eV in HSE06, 450 eV in DD-r²SCAN and 450 eV in r²SCAN. DD-r²SCAN is a dielectric-dependent global hybrid on r²SCAN, whose 17.3% of exact exchange is the inverse of r²SCAN's optical permittivity. G₀W₀ gives only the slope of the host's gap, on r²SCAN's orbitals and lattice and among 6×6×6 k-points. Each relaxed cell was searched for lower electronic states, with an open shell's net spin held. A strained one starts from the unstrained structure and magnetic order, so another form may come lower under strain. Dipoles come from the stress less the perfect supercell's, averaged over the defect's own symmetry. Charged formation energies have Kumagai and Oba's correction, with r²SCAN's static permittivity and its slope in the strain. Their dipoles take the band edge's own slope, in place of the program's estimated offset.", "known_error": "Against measurements, and as a share of their mean size, HSE06 missed the volumes of 12 dopants in Si, Ge, GaAs and diamond by 20% on average, the pressure shifts of 16 levels in Si, Ge, GaAs and InP by 19%, and the traceless dipoles of 6 defects in Si and diamond by 26%, with every clear sign right. Most of those levels' shifts are largely the band's own. No other host was checked, and so no oxide or nitride.", "definitions": "Strain and stress are positive in tension. The conventional cell's a lies along x and its b in the plane of x and y, and tensors are listed as xx, yy, zz, yz, xz and xy. The elastic dipole is minus the formation energy's slope in the strain, with the atoms' chemical potentials fixed. The relaxation volume is that energy's slope in the pressure, where 1 Å³ is 6.24 meV/GPa. It's the crystal's change of volume at a fixed number of sites. An atom's listed neighbours are only its nearest, and may leave out bonds that are over about a tenth longer. A charged defect's values depend on where its electrons go, and have the Fermi level tied to the valence band's top unless they name the conduction band. Where a strain splits either edge, dipoles and slopes take its mean, while the series takes the highest valence state and the lowest conduction one. Under biaxial strain the crystal is a film on the named plane with a free face, and under uniaxial stress a bar along the named direction with free sides, both by linear elasticity. Slopes are for the printed orientation under each equivalent plane or direction. The series takes at each sign the one that lowers the energy most, as if the defect could turn. Each charge is oriented and turned by itself, so the difference of two charges' printed slopes needn't be a level's.", "notes": ["At the charge +1: In the search this pair lay above its separated parts at every Fermi level, so it isn't bound, and would last only while they can't move.", "At the charge 0: In the search this pair lay above its separated parts at every Fermi level, so it isn't bound, and would last only while they can't move."], "host_crystal": {"space_group": "Fd-3m", "a_b_c_Å": {"HSE06": [3.545, 3.545, 3.545], "DD-r²SCAN": [3.546, 3.546, 3.546], "r²SCAN": [3.56, 3.56, 3.56]}, "volume_per_atom_Å3": {"HSE06": 5.57, "DD-r²SCAN": 5.57, "r²SCAN": 5.64}, "bulk_modulus_GPa": {"HSE06": 471, "DD-r²SCAN": 471, "r²SCAN": 451}, "elastic_constants_in_HSE06_GPa": {"C11": 1138, "C12": 137, "C44": 609}, "band_gap_eV": {"HSE06": 5.33, "DD-r²SCAN": 5.62, "r²SCAN": 4.36}, "gap_under_pressure_meV_per_GPa": {"HSE06": 5.3, "DD-r²SCAN": 5.4, "r²SCAN": 5.1, "G₀W₀": 6.2}, "dipole_to_add_per_unit_charge_for_the_conduction_band_in_HSE06_eV": [2.5, 2.5, 2.5, 0.0, 0.0, 0.0]}, "states": [{"charge": 2, "net_spin_μB": 0, "structure_in_HSE06": {"point_group_within_0.04_Å": "3m", "in_words": "One As has 3 C at 1.82 Å and 1 Al at 2.23 Å, and lies 0.31 Å from a site of C, which in the perfect crystal has 4 neighbours at a mean 1.53 Å. One Al lies between the sites, with 6 C at 1.78 to 1.88 Å and 1 As at 2.23 Å. A site of C, which in the perfect crystal has 4 neighbours at a mean 1.53 Å, is empty, with 1 As at 1.22 Å and 3 C at 1.75 Å from its middle.", "nearest_atoms_Å": ["As -0.67 0.67 -0.67", "Al 0.62 -0.62 0.62", "C 0.98 -0.98 -1.09", "C -1.09 -0.98 0.98", "C 0.98 1.09 0.98", "C 0.19 1.80 -1.80", "C -1.80 -0.19 -1.80", "C -1.80 1.80 0.19", "C 1.87 -1.87 -0.01", "C -0.01 -1.87 1.87", "C 1.87 0.01 1.87"]}, "Bader_charges_and_volumes_in_HSE06": "As +1.50 e and 8.7 Å³; Al +2.49 e and 2.6 Å³", "elastic_dipole_eV": {"HSE06": [50.5, 50.5, 50.5, 15.1, -15.1, 15.1], "DD-r²SCAN": [50.8, 50.8, 50.8, 15.2, -15.2, 15.2], "r²SCAN": [50.3, 50.3, 50.3, 14.5, -14.5, 14.5]}, "relaxation_volume_Å3": {"HSE06": 17.2, "DD-r²SCAN": 17.3, "r²SCAN": 17.9}, "relaxation_volume_with_the_Fermi_level_at_the_conduction_band_Å3": {"HSE06": 18.9, "DD-r²SCAN": 19.0, "r²SCAN": 19.5}, "slopes_of_the_formation_energy": {"meV_per_%_of_biaxial_strain": {"(0 0 1), (0 1 0), (1 0 0)": {"HSE06": -888, "DD-r²SCAN": -903, "r²SCAN": -899}}, "meV_per_%_of_strain_under_uniaxial_stress": {"[1 1 0], [1 0 -1], [0 1 1]": {"HSE06": -592, "DD-r²SCAN": -601, "r²SCAN": -590}, "[1 -1 0], [1 0 1], [0 1 -1]": {"HSE06": -287, "DD-r²SCAN": -294, "r²SCAN": -297}}}}, {"charge": 1, "net_spin_μB": 1, "structure_in_HSE06": {"point_group_within_0.04_Å": "3m", "in_words": "One As has 3 C at 1.79 Å and 1 Al at 2.19 Å, and lies 0.18 Å from a site of C, which in the perfect crystal has 4 neighbours at a mean 1.53 Å. One Al lies between the sites, with 3 C at 1.76 Å, 3 C at 1.98 Å and 1 As at 2.19 Å. A site of C, which in the perfect crystal has 4 neighbours at a mean 1.53 Å, is empty, with 1 As at 1.35 Å and 3 C at 1.80 Å from its middle. The largest moments, in μB, are 0.26 on As.", "nearest_atoms_Å": ["As -0.68 0.68 -0.68", "Al 0.58 -0.58 0.58", "C 1.10 -1.10 -1.01", "C -1.01 -1.10 1.10", "C 1.10 1.01 1.10", "C 0.23 1.77 -1.77", "C -1.77 -0.23 -1.77", "C -1.77 1.77 0.23", "C 1.93 -1.93 0.04", "C 0.04 -1.93 1.93", "C 1.93 -0.04 1.93"]}, "Bader_charges_and_volumes_in_HSE06": "As +1.22 e and 9.4 Å³; Al +2.46 e and 2.8 Å³", "elastic_dipole_eV": {"HSE06": [54.4, 54.4, 54.4, 11.8, -11.8, 11.8], "DD-r²SCAN": [54.7, 54.7, 54.7, 12.0, -12.0, 12.0], "r²SCAN": [53.6, 53.6, 53.6, 11.5, -11.5, 11.5]}, "relaxation_volume_Å3": {"HSE06": 18.5, "DD-r²SCAN": 18.6, "r²SCAN": 19.1}, "relaxation_volume_with_the_Fermi_level_at_the_conduction_band_Å3": {"HSE06": 19.4, "DD-r²SCAN": 19.5, "r²SCAN": 19.9}, "slopes_of_the_formation_energy": {"meV_per_%_of_biaxial_strain": {"(0 0 1), (0 1 0), (1 0 0)": {"HSE06": -957, "DD-r²SCAN": -972, "r²SCAN": -958}}, "meV_per_%_of_strain_under_uniaxial_stress": {"[1 1 0], [1 0 -1], [0 1 1]": {"HSE06": -593, "DD-r²SCAN": -602, "r²SCAN": -589}, "[1 -1 0], [1 0 1], [0 1 -1]": {"HSE06": -355, "DD-r²SCAN": -360, "r²SCAN": -356}}}}, {"charge": 0, "net_spin_μB": 0, "structure_in_HSE06": {"point_group_within_0.04_Å": "3m", "in_words": "One As has 3 C at 1.77 Å and 1 Al at 2.08 Å, and lies on a site of C, which in the perfect crystal has 4 neighbours at a mean 1.53 Å. One Al has 3 C at 1.74 Å, 1 As at 2.08 Å and 3 C at 2.15 Å, and lies 0.59 Å from a site of C, which in the perfect crystal has 4 neighbours at a mean 1.53 Å. The host's other largest moves are C by 0.30 Å, C by 0.30 Å and C by 0.30 Å.", "nearest_atoms_Å": ["As -0.60 0.60 -0.60", "Al 0.60 -0.60 0.60", "C 1.30 -1.30 -0.82", "C -0.82 -1.30 1.30", "C 1.30 0.82 1.30", "C 0.38 1.65 -1.65", "C -1.65 -0.38 -1.65", "C -1.65 1.65 0.38", "C 2.09 -2.09 0.21", "C 0.21 -2.09 2.09", "C 2.09 -0.21 2.09"]}, "Bader_charges_and_volumes_in_HSE06": "As +0.93 e and 9.9 Å³; Al +2.42 e and 2.9 Å³", "elastic_dipole_eV": {"HSE06": [58.7, 58.7, 58.7, 6.0, -6.0, 6.0], "DD-r²SCAN": [59.0, 59.0, 59.0, 6.2, -6.2, 6.2], "r²SCAN": [57.6, 57.6, 57.6, 6.1, -6.1, 6.1]}, "relaxation_volume_Å3": {"HSE06": 20.0, "DD-r²SCAN": 20.1, "r²SCAN": 20.5}, "slopes_of_the_formation_energy": {"meV_per_%_of_biaxial_strain": {"(0 0 1), (0 1 0), (1 0 0)": {"HSE06": -1032, "DD-r²SCAN": -1050, "r²SCAN": -1028}}, "meV_per_%_of_strain_under_uniaxial_stress": {"[1 1 0], [1 0 -1], [0 1 1]": {"HSE06": -572, "DD-r²SCAN": -582, "r²SCAN": -569}, "[1 -1 0], [1 0 1], [0 1 -1]": {"HSE06": -450, "DD-r²SCAN": -457, "r²SCAN": -445}}}}], "levels": [{"transition": "(+2/+1)", "above_the_valence_band_eV": {"HSE06": 0.52, "DD-r²SCAN": 0.6, "r²SCAN": 0.06}, "growth_of_its_distance_from_the_valence_band_meV_per_GPa": {"HSE06": 8, "DD-r²SCAN": 8, "r²SCAN": 7}, "growth_of_its_distance_from_the_conduction_band_meV_per_GPa": {"HSE06": -3, "DD-r²SCAN": -3, "r²SCAN": -2}}, {"transition": "(+1/0)", "above_the_valence_band_eV": {"HSE06": 1.12, "DD-r²SCAN": 1.27, "r²SCAN": 0.72}, "growth_of_its_distance_from_the_valence_band_meV_per_GPa": {"HSE06": 9, "DD-r²SCAN": 9, "r²SCAN": 9}, "growth_of_its_distance_from_the_conduction_band_meV_per_GPa": {"HSE06": -4, "DD-r²SCAN": -4, "r²SCAN": -4}}], "agreement_of_the_methods": "Each of the defect's volumes and slopes has 3 methods. Of the 16 that aren't close to zero, they agree on every sign, and their range is a median 2% of the largest size. They agree on the order of the charges' volumes.", "series_in_HSE06": {"hydrostatic_pressure": {"volume_change_%": [-1.5, 0.0, 1.5], "pressure_GPa": [7.27, 0.0, -6.85], "band_gap_eV": [5.365, 5.327, 5.29], "charge_+2": {"change_in_formation_energy_meV": [765, 0, -749], "the_same_at_the_conduction_band_meV": [841, 0, -823], "mean_distance_from_As_to_its_3_nearest_C_Å": [1.817, 1.823, 1.829], "mean_distance_from_Al_to_its_6_nearest_C_Å": [1.821, 1.831, 1.842]}, "charge_+1": {"change_in_formation_energy_meV": [823, 0, -807], "the_same_at_the_conduction_band_meV": [861, 0, -844], "mean_distance_from_As_to_its_3_nearest_C_Å": [1.789, 1.795, 1.801], "mean_distance_from_Al_to_its_3_nearest_C_Å": [1.749, 1.756, 1.762]}, "charge_0": {"change_in_formation_energy_meV": [888, 0, -871], "mean_distance_from_As_to_its_3_nearest_C_Å": [1.767, 1.773, 1.779], "mean_distance_from_Al_to_its_3_nearest_C_Å": [1.732, 1.738, 1.745]}, "(+2/+1)_above_the_valence_band_eV": [0.579, 0.52, 0.462], "(+1/0)_above_the_valence_band_eV": [1.187, 1.122, 1.057]}, "biaxial_strain_on_(0 0 1)_unless_another_is_named": {"strain_%": [-2.0, -1.0, 0.0, 1.0, 2.0], "stress_GPa": [-26.75, -12.89, 0.0, 11.97, 23.08], "volume_change_per_unit_strain": 1.76, "band_gap_eV": [5.068, 5.2, 5.327, 4.951, 4.59], "rise_of_the_valence_top_beyond_its_mean_slope_meV": [146, 69, 0, 130, 254], "what_spin–orbit_coupling_would_add_to_that_rise_meV": [0, 0, 0, -5, -5], "charge_+2": {"change_in_formation_energy_meV": [2066, 1026, 0, -629, -1272], "the_same_at_the_conduction_band_meV": [1548, 772, 0, -1381, -2746], "mean_distance_from_As_to_its_3_nearest_C_Å": [1.807, 1.815, 1.823, 1.83, 1.836], "mean_distance_from_Al_to_its_6_nearest_C_Å": [1.808, 1.819, 1.831, 1.844, 1.857]}, "charge_+1": {"change_in_formation_energy_meV": [2061, 1026, 0, -826, -1659], "the_same_at_the_conduction_band_meV": [1802, 899, 0, -1202, -2396], "mean_distance_from_As_to_its_3_nearest_C_Å": [1.78, 1.787, 1.795, 1.801, 1.808], "mean_distance_from_Al_to_its_3_nearest_C_Å": [1.741, 1.748, 1.756, 1.763, 1.771]}, "charge_0": {"change_in_formation_energy_meV": [2084, 1037, 0, -1027, -2043], "mean_distance_from_As_to_its_3_nearest_C_Å": [1.759, 1.766, 1.773, 1.78, 1.788], "mean_distance_from_Al_to_its_3_nearest_C_Å": [1.723, 1.731, 1.738, 1.746, 1.755]}, "(+2/+1)_above_the_valence_band_eV": [0.516, 0.52, 0.52, 0.323, 0.133], "(+1/0)_above_the_valence_band_eV": [1.145, 1.133, 1.122, 0.921, 0.738]}, "uniaxial_stress_along_[1 1 0]_unless_another_is_named": {"strain_%": [-1.0, 0.0, 1.0], "stress_GPa": [-12.67, 0.0, 11.93], "volume_change_per_unit_strain": 0.87, "band_gap_eV": [5.246, 5.327, 5.129], "rise_of_the_valence_top_beyond_its_mean_slope_meV": [52, 0, 63], "what_spin–orbit_coupling_would_add_to_that_rise_meV": [-4, 0, -4], "charge_+2": {"direction": ["[1 -1 0]", null, "[1 1 0]"], "change_in_formation_energy_meV": [380, 0, -463], "the_same_at_the_conduction_band_meV": [218, 0, -859], "mean_distance_from_As_to_its_3_nearest_C_Å": [1.82, 1.823, 1.827], "mean_distance_from_Al_to_its_6_nearest_C_Å": [1.826, 1.831, 1.838]}, "charge_+1": {"direction": ["[1 -1 0]", null, "[1 1 0]"], "change_in_formation_energy_meV": [400, 0, -528], "the_same_at_the_conduction_band_meV": [319, 0, -726], "mean_distance_from_As_to_its_3_nearest_C_Å": [1.792, 1.795, 1.799], "mean_distance_from_Al_to_its_3_nearest_C_Å": [1.755, 1.756, 1.762]}, "charge_0": {"direction": ["[1 -1 0]", null, "[1 1 0]"], "change_in_formation_energy_meV": [450, 0, -570], "mean_distance_from_As_to_its_3_nearest_C_Å": [1.771, 1.773, 1.779], "mean_distance_from_Al_to_its_3_nearest_C_Å": [1.737, 1.738, 1.745]}, "(+2/+1)_above_the_valence_band_eV": [0.54, 0.52, 0.456], "(+1/0)_above_the_valence_band_eV": [1.172, 1.122, 1.079]}}, "run_times": ["r²SCAN relaxation and search for lower states of the perfect supercell, in the DFT code (256 atoms): 114 s on 8 vCPUs (AMD EPYC).", "r²SCAN relaxation, in the DFT code, 6 runs (256 atoms): 52 to 115 s each on 8 vCPUs (AMD EPYC).", "HSE06 relaxation and search for lower states of the perfect supercell, in the DFT code (256 atoms): 571 s on 8 vCPUs (AMD EPYC).", "HSE06 relaxation and search for lower states, in the DFT code, 3 runs (256 atoms): 27 to 28 s each on one H100.", "HSE06 relaxations and searches for lower states under strain of the perfect supercell, in the DFT code, 2 runs (256 atoms): 35 to 40 s each on one H200.", "HSE06 relaxations and searches for lower states under strain of the perfect supercell, in the DFT code, 2 runs (256 atoms): 37 to 60 s each on one H100.", "HSE06 relaxations and searches for lower states under strain, in the DFT code, 3 runs (256 atoms): 153 to 167 s each on one H100.", "DD-r²SCAN relaxation and search for lower states of the perfect supercell, in the DFT code (256 atoms): 37 s on one H200.", "DD-r²SCAN relaxation and search for lower states, in the DFT code, 3 runs (256 atoms): 34 to 38 s each on one H100.", "r²SCAN relaxation and search for lower states, in the DFT code, 3 runs (256 atoms): 249 to 337 s each on 8 vCPUs (Intel Xeon)."]}